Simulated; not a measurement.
{"interface": "coherent interface of W(001) with TiN(001)", "series": ["Clean interfaces of W(001) with liners and caps", "Clean interfaces of conductors with TiN(001)"], "method": "Plane-wave PAW r²SCAN in our DFT code, at 0 K, with a smooth cutoff centred on 510 eV. The cell is a superlattice of 136 atoms and 80 Å², with no vacuum. The wire, W, has its own lattice, and its partner is strained to fit. The atoms and the period were relaxed with 3×3 k-points in the plane and 0.25 eV of Gaussian smearing. The works are from single points with 5×5 k-points and 0.2 eV, extrapolated to no smearing, each with a search for lower electronic states, magnetic ones included. The superlattice's k-points are staggered along z on purpose, for which our DFT code can warn of an asymmetric mesh. A parted cell has 13 Å of vacuum and a dipole correction, and was shaken and relaxed, with the atoms at the superlattice's second interface held. No reconstruction of a bare face was searched for. r²SCAN+rVV10, PBEsol and RPBE are single points on those structures, scaled to their own volumes of W.", "search": "The learned potentials PET-MAD-XS and PET-MAD proposed forms of a slab, in two independent searches. They made 42 relaxations and 96 short anneals, over translations of one crystal and over the number of W atoms at the interface. DFT's low forms then had 8 anneals of 20 ps on another learned potential. The orientation and the partner's termination were chosen, and not searched. The interface was kept sharp, so mixing and reaction weren't tried. r²SCAN relaxed 5 of the forms. The lowest (on the finer mesh, where several were close), or a more symmetric one within 0.03 eV of it, was closed into the superlattice, whose second interface is as cut. That was relaxed again when shaken, and with the potential's likeliest vacancies and extra W atoms. Nothing there was over 0.05 eV lower.", "known_errors": "On the same structures of nine interfaces with small repeats and no magnetic metal, two of them with compound wires, VASP's r²SCAN (with rVV10 for one), on other k-points, gave works of separation within 0.05 J/m², and within 1.4%, of our DFT code's. In 12 interfaces with elemental wires that were drawn at random, and in five on SiO2, further anneals of twice the length, from another seed, found no form over 0.05 eV lower. No conductor's thickness was tested. A real liner is often amorphous, off its formula, oxidised or mixed with the wire, and a small cell has no widely spaced misfit dislocations.", "lab_check": "This sort missed its lab check, of works of adhesion. Differences between pairs were off by 1.35 J/m², or 143% of their measured size. Ours was the weakest of the one to three interfaces that we calculated for a pair. Those are at 0 K, and their bare faces can be far more reactive than real ones, while most measurements were made hot.", "doubts": ["The partner is strained by up to 5.9%, which a thick film wouldn't be.", "Some of these results are doubtful; see the notes after them."], "works": {"about": "The work of adhesion parts the two materials, and leaves a perfect face of W. It's also the work of separation. The last work parts the wire itself, and leaves its 8 nearest atoms in the cell on the partner, in the nearest minimum.", "work_of_adhesion_J_m2": {"r²SCAN": 5.52, "r²SCAN+rVV10": 6.16, "PBEsol": 5.67, "RPBE": 4.66}, "work_of_parting_within_the_wire_J_m2": {"r²SCAN": 8.36, "r²SCAN+rVV10": 9.09, "PBEsol": 8.47, "RPBE": 7.36}, "weaker_cut_by_the_works_of_separation_and_of_parting": {"between the materials": ["r²SCAN", "r²SCAN+rVV10", "PBEsol", "RPBE"]}}, "r²SCAN": {"surface_cells_of_wire_and_partner": [1, 1], "angle_between_their_shortest_lattice_vectors_deg": 0.0, "wire_strain_percent": 0, "partner_principal_strains_percent": [5.9, 5.9], "wire_thickness_A": 15.0, "partner_thickness_A": 8.7, "wire_atoms_in_a_full_layer": 8, "wire_atoms_added_at_the_interface": 0, "wires_outer_layers": [{"atoms": 8, "spacing_from_the_partners_first_layer_A": 1.96}], "pairs_across_the_interface": {"W-N": {"shortest_A": 2.02, "within_2.8_A": {"pairs_per_nm2": 10.0, "mean_A": 2.02}}, "W-Ti": {"shortest_A": 2.93, "within_3.86_A": {"pairs_per_nm2": 49.8, "mean_A": 3.03}}}, "layers": {"the wire's first layer": {"W": {"atoms": 8, "bader_charge_e": 0.05, "range_of_heights_A": 0.0}}, "the partner's first layer": {"N": {"atoms": 8, "bader_charge_e": -1.79, "range_of_heights_A": 0.0}, "Ti": {"atoms": 8, "bader_charge_e": 1.66, "range_of_heights_A": 0.0}}, "the wire's middle": {"W": {"atoms": 24, "bader_charge_e": 0.0}}, "the partner's middle": {"N": {"atoms": 16, "bader_charge_e": -1.81}, "Ti": {"atoms": 16, "bader_charge_e": 1.87}}}, "work_functions_of_the_bare_faces_eV": {"wire": 4.35, "partner, as strained": 2.86}, "sum_of_the_sizes_of_the_atoms_moments_muB": {"joined": 0.0, "parted between the materials": 2.8, "parted within the wire": 0.0}, "with_more_or_fewer_of_the_wires_atoms": {"about": "These are on the relaxations' mesh, with atoms taken from or given to bulk W. The search's slabs have only about 8 Å of the wire, with a free face, and could slide and rebuild. The defects began in the wire's first two layers, and were relaxed with the period and the second interface held, so the two can differ.", "lowest_formation_energy_found_in_the_superlattice_eV": {"vacancy": 3.03, "extra atom": 7.39}, "lowest_slab_found_by_atoms_added_eV": {"-1": 4.13, "0": 0.0, "+1": 7.13}}}, "structure": {"about": "The superlattice's repeat, relaxed in r²SCAN, in Å. The interface is at z = 11.84, with the wire below it, and x is the wire's [010].", "cell": [[3.169, 3.169, 0.0], [-6.338, 6.338, 0.0], [0.0, 0.0, 23.687]], "atoms": ["W -4.748 7.915 1.419", "W 1.577 4.759 1.419", "W -1.579 4.746 1.419", "W -1.592 7.928 1.419", "W 3.168 3.168 3.000", "W -0.001 3.169 3.000", "W -0.001 6.337 3.000", "W -3.170 6.337 3.000", "W -1.584 4.751 4.582", "W -1.587 7.923 4.582", "W -4.753 7.920 4.582", "W 1.582 4.755 4.582", "W -0.001 6.337 6.176", "W -3.170 6.337 6.176", "W 3.168 3.169 6.176", "W -0.001 3.168 6.176", "W -1.586 4.753 7.742", "W -1.585 7.922 7.742", "W 1.583 1.584 7.742", "W 1.583 4.753 7.742", "W -0.001 6.337 9.366", "W -3.170 6.337 9.366", "W 3.168 3.168 9.366", "W -0.001 3.169 9.366", "W -1.585 4.753 10.862", "W -1.586 7.922 10.862", "W 1.584 1.584 10.862", "W 1.583 4.753 10.862", "Ti 0.006 3.161 12.766", "Ti 3.161 3.175 12.766", "Ti -3.163 6.330 12.766", "Ti -0.008 6.344 12.766", "N 1.585 4.752 12.884", "N 1.582 1.585 12.884", "N -1.584 7.921 12.884", "N -1.587 4.754 12.884", "Ti 1.587 4.749 14.850", "Ti 1.580 1.588 14.850", "Ti -1.582 7.918 14.850", "Ti -1.589 4.757 14.850", "N 0.005 3.162 14.873", "N 3.162 3.175 14.873", "N -3.164 6.331 14.873", "N -0.007 6.344 14.873", "Ti -0.047 3.215 16.963", "Ti -3.124 9.460 16.963", "Ti -3.216 6.383 16.963", "Ti 0.045 6.291 16.963", "N 1.553 4.783 16.970", "N -4.724 7.892 16.970", "N -1.616 7.952 16.970", "N -1.555 4.723 16.970", "N 0.097 3.070 18.941", "N 3.070 3.267 18.941", "N -3.072 6.239 18.941", "N -0.099 6.436 18.941", "Ti 1.671 4.665 19.006", "Ti 1.495 1.672 19.006", "Ti -1.498 7.834 19.006", "Ti -1.674 4.841 19.006", "W -4.537 7.704 21.983", "W 1.366 4.970 21.983", "W -1.368 4.535 21.983", "W -1.803 8.139 21.983", "W 3.136 3.201 23.513", "W 0.031 3.136 23.513", "W -0.033 6.369 23.513", "W -3.138 6.305 23.513"]}, "notes_on_the_results": {"doubts": ["The searches didn't all end on one form, so a lower one may have been missed."]}, "run_times": ["search for the interface's forms with the learned potentials PET-MAD-XS and PET-MAD, 2 runs (104 atoms): 486 to 1,053 s each on 16 vCPUs (AMD EPYC).", "r²SCAN relaxation of a bulk crystal, in our DFT code, 2 runs (2 to 8 atoms): 8 to 11 s each on 8 vCPUs (AMD EPYC).", "r²SCAN relaxation, in our DFT code (104 atoms): 40 s on 16 vCPUs (AMD EPYC).", "r²SCAN relaxation, in our DFT code, 11 runs (103 to 137 atoms): 11 to 33 s each on one H200.", "anneals by molecular dynamics, and relaxations with a learned potential, and not DFT, 2 runs (104 atoms): 290 to 406 s each on one shared H100.", "r²SCAN relaxation, in our DFT code (104 atoms): 16 s on one H100.", "search for the second interface's translation with the learned potential PET-MAD (136 atoms): 59 s on 8 vCPUs (AMD EPYC).", "search for vacancies and extra atoms with the learned potential PET-MAD (136 atoms): 117 s on 16 vCPUs (Intel Xeon).", "r²SCAN single point, in our DFT code, 3 runs (136 atoms): 59 to 187 s each on one H200.", "r²SCAN+rVV10 relaxation of a bulk crystal, in our DFT code (2 atoms): 7 s on 8 vCPUs (AMD EPYC).", "r²SCAN+rVV10 single point, in our DFT code, 3 runs (136 atoms): 57 to 198 s each on one H200.", "PBEsol relaxation of a bulk crystal, in our DFT code (2 atoms): 7 s on 8 vCPUs (AMD EPYC).", "PBEsol single point, in our DFT code, 3 runs (136 atoms): 33 to 59 s each on one H200.", "RPBE relaxation of a bulk crystal, in our DFT code (2 atoms): 8 s on 8 vCPUs (AMD EPYC).", "RPBE single point, in our DFT code, 3 runs (136 atoms): 35 to 74 s each on one H200."]}